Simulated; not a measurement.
{"series": "Single impacts of Ar at 35 eV on Si(100), along the normal, aimed at point 1 of an evenly scattered sequence", "what_changes": "the surface's ending or coverage, and with it the atoms at the aim", "about": "These values are gathered from the members' own records, and the series may have further members that aren't given here. A pair of members is compared in the methods that have both. The methods disagree on it if two put it in opposite orders, each by more than any stated margin, and it's otherwise too close to tell if one is within that margin. Signs are counted likewise. A percentage is null where the mean size is within the margin. Agreement between methods doesn't show that they're right.", "quantities": [{"quantity": "the share of its energy that the projectile takes away, in %", "methods_and_checks": ["Each value is from one trajectory of a neutral atom into a slab at rest, by Born–Oppenheimer dynamics in VASP in the functional that is named. It hasn't been checked against measurements. The periodic cells are small, which can change what leaves and the damage. Such cells were tested against much larger ones with Ar, on a learned potential. Where either cell lost an atom off its top, both lost as many in about 70%. The counts of broken bonds differed by 28% of their mean. Bonds are judged by distance."], "members": [{"member": "Si(100)-(2×1), with one Br on each dimer atom", "note": "In r²SCAN: The Ar is reflected, and keeps 3.70 eV (10.6% of its energy). Nothing else leaves within 535 fs. Once relaxed, atoms of the slab that have moved by over 1 Å: 4 Br (the deepest began 2.1 Å above the host's top), of which 1 took a like atom's place. The furthest move is 4.85 Å. Bonds between its remaining atoms that are broken: 3 Si–Br and 1 Si–Si. New ones: 4 Si–Br (2.22 to 2.41 Å). Its own record lists a doubt.", "r²SCAN": 10.6}, {"member": "Si(100)-(2×1), with one Cl on each dimer atom", "note": "In r²SCAN: The Ar hasn't left by the end, when it's 3.2 Å beneath the host's top, with 0.0 eV of kinetic energy. Knocked out through the back: Si. The impact reaches the slab's back, so the slab wasn't relaxed. Its own record lists a doubt.", "r²SCAN": 0.0}, {"member": "Si(100)-(2×1), with one F on each dimer atom", "note": "In r²SCAN: The Ar is still trapped at the end, and once relaxed lies 2.5 Å beneath the host's top, 2.57 Å from the nearest Si. Nothing leaves within 571 fs. Once relaxed, atoms of the slab that have moved by over 1 Å: 3 Si (the deepest began 3.8 Å beneath the host's top). The furthest move is 1.36 Å. Bonds between its remaining atoms that are broken: 3 Si–Si. New ones: 2 Si–Si (2.34 to 2.47 Å).", "r²SCAN": 0.0}, {"member": "Si(100)-(2×1), with one H on each dimer atom", "note": "In r²SCAN: The Ar hasn't left by the end, when it's 3.0 Å beneath the host's top, with 0.1 eV of kinetic energy. Knocked out through the back: Si. The impact reaches the slab's back, so the slab wasn't relaxed. Its own record lists a doubt.", "r²SCAN": 0.0}, {"member": "bare Si(100), with buckled dimers (p(2×2))", "note": "In r²SCAN: The Ar is reflected, and keeps 1.72 eV (4.9% of its energy). Nothing else leaves within 517 fs. Once relaxed, atoms of the slab that have moved by over 1 Å: 5 Si (the deepest began 3.0 Å beneath the host's top), of which 1 took a like atom's place. The furthest move is 4.53 Å. Bonds between its remaining atoms that are broken: 7 Si–Si. New ones: 12 Si–Si (2.29 to 2.76 Å). Its own record lists a doubt.", "r²SCAN": 4.9}, {"member": "bare Si(100), with buckled dimers (p(2×2)), after adding 10.2 Cl per nm²", "note": "In r²SCAN: The Ar is reflected, and keeps 1.28 eV (3.6% of its energy). Nothing else leaves within 702 fs. Once relaxed, atoms of the slab that have moved by over 1 Å: 1 Si and 3 Cl (the deepest began 2.8 Å beneath the host's top). The furthest move is 2.43 Å. Bonds between its remaining atoms that are broken: 1 Si–Cl and 1 Si–Si. New ones: 2 Si–Cl (2.16 to 2.28 Å). Its own record lists a doubt.", "r²SCAN": 3.6}, {"member": "bare Si(100), with buckled dimers (p(2×2)), after adding 13.5 F per nm²", "note": "In r²SCAN: The Ar is reflected, and keeps 0.99 eV (2.8% of its energy). Knocked off the top: SiF₂. Once relaxed, atoms of the slab that have moved by over 1 Å: 1 Si and 7 F (the deepest began 0.8 Å beneath the host's top), of which 2 took a like atom's place (2 with no change of bonds, as when a group turns). The furthest move is 4.17 Å. Bonds between its remaining atoms that are broken: 2 Si–F and 1 Si–Si. New ones: 3 Si–F and 1 Si–Si (1.72 to 2.41 Å).", "r²SCAN": 2.8}]}, {"quantity": "the projectile's greatest depth beneath the top layer of Si atoms, in Å", "methods_and_checks": ["Each value is from one trajectory of a neutral atom into a slab at rest, by Born–Oppenheimer dynamics in VASP in the functional that is named. It hasn't been checked against measurements. That layer's height is the one above which the slab at rest has about one such atom per 30 Å²."], "members": [{"member": "Si(100)-(2×1), with one Br on each dimer atom", "note": "Its highest Si, which is bonded to 3 Si and 1 Br, lies 0.0 Å above that layer, and its highest atom of any kind 2.1 Å. Its own record lists a doubt.", "r²SCAN": -1.22}, {"member": "Si(100)-(2×1), with one Cl on each dimer atom", "note": "Its highest Si, which is bonded to 3 Si and 1 Cl, lies 0.0 Å above that layer, and its highest atom of any kind 1.9 Å. Its own record lists a doubt.", "r²SCAN": 4.12}, {"member": "Si(100)-(2×1), with one F on each dimer atom", "note": "Its highest Si, which is bonded to 3 Si and 1 F, lies 0.0 Å above that layer, and its highest atom of any kind 1.5 Å.", "r²SCAN": 4.48}, {"member": "Si(100)-(2×1), with one H on each dimer atom", "note": "Its highest Si, which is bonded to 3 Si and 1 H, lies 0.0 Å above that layer, and its highest atom of any kind 1.4 Å. Its own record lists a doubt.", "r²SCAN": 3.8}, {"member": "bare Si(100), with buckled dimers (p(2×2))", "note": "Its highest Si, which is bonded to 3 Si, lies 0.0 Å above that layer, and its highest atom of any kind 0.0 Å. Its own record lists a doubt.", "r²SCAN": 1.64}, {"member": "bare Si(100), with buckled dimers (p(2×2)), after adding 10.2 Cl per nm²", "note": "Its highest Si, which is bonded to 1 Si and 3 Cl, lies 2.8 Å above that layer, and its highest atom of any kind 3.8 Å. Its own record lists a doubt.", "r²SCAN": 1.67}, {"member": "bare Si(100), with buckled dimers (p(2×2)), after adding 13.5 F per nm²", "note": "Its highest Si, which is bonded to 2 Si and 2 F, lies 0.2 Å above that layer, and its highest atom of any kind 1.2 Å.", "r²SCAN": -0.7}]}, {"quantity": "the greatest kinetic energy of any of the slab's atoms, in eV", "methods_and_checks": ["Each value is from one trajectory of a neutral atom into a slab at rest, by Born–Oppenheimer dynamics in VASP in the functional that is named. It hasn't been checked against measurements."], "members": [{"member": "Si(100)-(2×1), with one Br on each dimer atom", "note": "Its own record lists a doubt.", "r²SCAN": 14.63}, {"member": "Si(100)-(2×1), with one Cl on each dimer atom", "note": "Its own record lists a doubt.", "r²SCAN": 21.81}, {"member": "Si(100)-(2×1), with one F on each dimer atom", "r²SCAN": 11.95}, {"member": "Si(100)-(2×1), with one H on each dimer atom", "note": "Its own record lists a doubt.", "r²SCAN": 21.82}, {"member": "bare Si(100), with buckled dimers (p(2×2))", "note": "Its own record lists a doubt.", "r²SCAN": 7.02}, {"member": "bare Si(100), with buckled dimers (p(2×2)), after adding 10.2 Cl per nm²", "note": "Its own record lists a doubt.", "r²SCAN": 6.4}, {"member": "bare Si(100), with buckled dimers (p(2×2)), after adding 13.5 F per nm²", "r²SCAN": 12.8}]}, {"quantity": "the potential energy at the step with the greatest force on the projectile, in eV", "methods_and_checks": ["Single points in VASP on structures from one r²SCAN trajectory for each member, counted from the slab at rest and the projectile far away. All the methods share those structures, and what an impact leaves is partly chance, so their agreement doesn't make a jump between members a trend. No such energy has been checked against a measurement."], "members": [{"member": "Si(100)-(2×1), with one Br on each dimer atom", "note": "Its own record lists a doubt.", "r²SCAN": 17.23, "r²SCAN+rVV10": 17.08, "PBEsol": 16.19, "RPBE": 17.34, "HSE06": 17.37}, {"member": "Si(100)-(2×1), with one Cl on each dimer atom", "note": "Its own record lists a doubt.", "r²SCAN": 18.18, "r²SCAN+rVV10": 17.99, "PBEsol": 17.23, "RPBE": 18.76}, {"member": "Si(100)-(2×1), with one F on each dimer atom", "r²SCAN": 18.33, "r²SCAN+rVV10": 18.11, "PBEsol": 17.2, "RPBE": 18.99, "HSE06": 18.54}, {"member": "Si(100)-(2×1), with one H on each dimer atom", "note": "Its own record lists a doubt.", "r²SCAN": 17.89, "r²SCAN+rVV10": 17.71, "PBEsol": 16.95, "RPBE": 18.44}, {"member": "bare Si(100), with buckled dimers (p(2×2))", "note": "Its own record lists a doubt.", "r²SCAN": 11.69, "r²SCAN+rVV10": 11.53, "PBEsol": 10.89, "RPBE": 12.15}, {"member": "bare Si(100), with buckled dimers (p(2×2)), after adding 10.2 Cl per nm²", "note": "Its own record lists a doubt.", "r²SCAN": 8.89, "r²SCAN+rVV10": 8.7, "PBEsol": 8.14, "RPBE": 9.36}, {"member": "bare Si(100), with buckled dimers (p(2×2)), after adding 13.5 F per nm²", "r²SCAN": 11.65, "r²SCAN+rVV10": 11.54, "PBEsol": 11.15, "RPBE": 11.99}], "agreement": {"margin": 0.2, "all methods": {"on_each_member's_sign": {"agree": 7, "disagree": 0}, "on_each_pair's_order": {"agree": 19, "disagree": 0, "too_close_to_tell": 2}}, "r²SCAN+rVV10 against r²SCAN": {"on_each_member's_sign": {"agree": 7, "disagree": 0}, "on_each_pair's_order": {"agree": 19, "disagree": 0, "too_close_to_tell": 2}, "mean_difference": -0.171, "mean_absolute_difference_as_percent_of_the_mean_size": 1.2, "mean_absolute_difference_in_changes_between_members_as_percent_of_their_mean_size": 0.9}, "PBEsol against r²SCAN": {"on_each_member's_sign": {"agree": 7, "disagree": 0}, "on_each_pair's_order": {"agree": 19, "disagree": 0, "too_close_to_tell": 2}, "mean_difference": -0.873, "mean_absolute_difference_as_percent_of_the_mean_size": 5.9, "mean_absolute_difference_in_changes_between_members_as_percent_of_their_mean_size": 5.5}, "RPBE against r²SCAN": {"on_each_member's_sign": {"agree": 7, "disagree": 0}, "on_each_pair's_order": {"agree": 19, "disagree": 0, "too_close_to_tell": 2}, "mean_difference": 0.453, "mean_absolute_difference_as_percent_of_the_mean_size": 3.1, "mean_absolute_difference_in_changes_between_members_as_percent_of_their_mean_size": 4.7}, "HSE06 against r²SCAN": {"on_each_member's_sign": {"agree": 2, "disagree": 0}, "on_each_pair's_order": {"agree": 1, "disagree": 0}, "mean_difference": 0.175, "mean_absolute_difference_as_percent_of_the_mean_size": 1.0, "mean_absolute_difference_in_changes_between_members_as_percent_of_their_mean_size": 6.4}}}, {"quantity": "the lasting energy of the relaxed slab and of all that left it, in eV", "methods_and_checks": ["Single points in VASP on structures from one r²SCAN trajectory for each member, counted from the slab at rest and the projectile far away. All the methods share those structures, and what an impact leaves is partly chance, so their agreement doesn't make a jump between members a trend. No such energy has been checked against a measurement. The periodic cells are small, which can change what leaves and the damage. Such cells were tested against much larger ones with Ar, on a learned potential. Where either cell lost an atom off its top, both lost as many in about 70%. The counts of broken bonds differed by 28% of their mean. Bonds are judged by distance."], "members": [{"member": "Si(100)-(2×1), with one Br on each dimer atom", "note": "One k-point couples the damage to its periodic images, so each method's value includes +0.28 eV, by which a shifted 2×2 mesh changes r²SCAN's on the same structures. Its own record lists a doubt.", "r²SCAN": 6.28, "r²SCAN+rVV10": 6.14, "PBEsol": 5.48, "RPBE": 6.61}, {"member": "Si(100)-(2×1), with one Cl on each dimer atom", "note": "The impact reaches the slab's back, so the slab wasn't relaxed. Its own record lists a doubt."}, {"member": "Si(100)-(2×1), with one F on each dimer atom", "note": "One k-point couples the damage to its periodic images, so each method's value includes +0.33 eV, by which a shifted 2×2 mesh changes r²SCAN's on the same structures.", "r²SCAN": 6.3, "r²SCAN+rVV10": 6.14, "PBEsol": 5.41, "RPBE": 6.1}, {"member": "Si(100)-(2×1), with one H on each dimer atom", "note": "The impact reaches the slab's back, so the slab wasn't relaxed. Its own record lists a doubt."}, {"member": "bare Si(100), with buckled dimers (p(2×2))", "note": "One k-point couples the damage to its periodic images, so each method's value includes +1.06 eV, by which a shifted 2×2 mesh changes r²SCAN's on the same structures. Its own record lists a doubt.", "r²SCAN": 6.88, "r²SCAN+rVV10": 6.74, "PBEsol": 5.24, "RPBE": 6.1}, {"member": "bare Si(100), with buckled dimers (p(2×2)), after adding 10.2 Cl per nm²", "note": "One k-point couples the damage to its periodic images, so each method's value includes +0.14 eV, by which a shifted 2×2 mesh changes r²SCAN's on the same structures. Its own record lists a doubt.", "r²SCAN": 4.11, "r²SCAN+rVV10": 4.12, "PBEsol": 3.52, "RPBE": 3.82}, {"member": "bare Si(100), with buckled dimers (p(2×2)), after adding 13.5 F per nm²", "note": "One k-point couples the damage to its periodic images, so each method's value includes +0.01 eV, by which a shifted 2×2 mesh changes r²SCAN's on the same structures.", "r²SCAN": 5.68, "r²SCAN+rVV10": 5.89, "PBEsol": 5.02, "RPBE": 4.59}], "agreement": {"margin": 0.3, "all methods": {"on_each_member's_sign": {"agree": 5, "disagree": 0}, "on_each_pair's_order": {"agree": 4, "disagree": 1, "too_close_to_tell": 5}}, "r²SCAN+rVV10 against r²SCAN": {"on_each_member's_sign": {"agree": 5, "disagree": 0}, "on_each_pair's_order": {"agree": 7, "disagree": 0, "too_close_to_tell": 3}, "mean_difference": -0.044, "mean_absolute_difference_as_percent_of_the_mean_size": 2.3, "mean_absolute_difference_in_changes_between_members_as_percent_of_their_mean_size": 14.4}, "PBEsol against r²SCAN": {"on_each_member's_sign": {"agree": 5, "disagree": 0}, "on_each_pair's_order": {"agree": 6, "disagree": 0, "too_close_to_tell": 4}, "mean_difference": -0.916, "mean_absolute_difference_as_percent_of_the_mean_size": 15.7, "mean_absolute_difference_in_changes_between_members_as_percent_of_their_mean_size": 37.8}, "RPBE against r²SCAN": {"on_each_member's_sign": {"agree": 5, "disagree": 0}, "on_each_pair's_order": {"agree": 7, "disagree": 1, "too_close_to_tell": 2}, "mean_difference": -0.406, "mean_absolute_difference_as_percent_of_the_mean_size": 9.2, "mean_absolute_difference_in_changes_between_members_as_percent_of_their_mean_size": 55.5}}}]}